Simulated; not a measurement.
{"series": "Thermal ALD on Ir(111) with H2O", "what_changes": "the metal's precursor", "about": "These values are gathered from the members' own records, and the series may have further members that aren't given here. A pair of members is compared in the methods that have both. The methods disagree on it if two put it in opposite orders, each by more than any stated margin, and it's otherwise too close to tell if one is within that margin. Signs are counted likewise. A percentage is null where the mean size is within the margin. Agreement between methods doesn't show that they're right.", "quantities": [{"quantity": "the lowest temperature at which the film grows, limited or not, in K", "methods_and_checks": ["Our own mean-field simulations of thermal ALD on one face of the film, every 25 °C from 50 to 650 °C, with rate constants from plane-wave DFT: rev-vdW-DF2's structures and vibrations, and each functional's single points. Doses are 10 Pa of the precursor for 2 s and 100 Pa of each co-reactant for 10 s. optB88-vdW is close kin to rev-vdW-DF2, and RPBE has no dispersion, which can give a molecule a false barrier to landing. The model has only the film's own surface and buries free carbon only where a quantity says so, so it can miss the decomposition that ends a real window. It assumes that by-products never return, so that an uphill cycle can run, that a dose of Si or B limits itself, and that just one layer of a compound film can react in a cycle, and mixes freely. It also assumes that H and a co-reactant's own species don't crowd the precursor's, though in DFT's layers they do. Many windows rest on that, so a note gives rev-vdW-DF2's value with shared crowding where it differs. Each cycle has its own list of steps, whose choice can change a carbon-bearing precursor's growth hundreds of times, and decide whether there is any. A full layer can jam, since a step's products need their whole size in it, which can give a false lack of growth. Growth can be very sensitive to those sizes: making one residue 7% smaller cut one cycle's a hundredfold, and giving fragments that differ only in H their own sizes, in place of one, moved some onsets by over 200 K, in several functionals alike. Growth counts as the film's where it's near its composition, the precursor doesn't go on depositing with its residues, and no one foreign solid stays favoured, with over one atom a nm² of its foreign elements on the face, through all the doses (in unlimited growth, the precursor's) of the last cycle, or of most of the last ones where they swing. One usually is after some dose, so a real film may be impure. Growth doesn't count as self-limited where a longer dose of the precursor, or of a co-reactant with Al or Zn, was found to raise the deposit steeply, to several layers. All four functionals put every checked deposition from a halide, a carbonyl or RuO4 too far uphill, by about half of its enthalpy's mean size, so a lack of growth, or etching, may be false even where they agree. This model missed our pass mark against published processes (70% of each outcome right, and temperatures within 50 K, better than guessing their median and 75% in order). So did an earlier version, whose cases guided its changes. It ran at its own doses, on flat faces, and is fitted to no case, but wasn't built blind to any. Growth counted, self-limited or not, at any temperature that the paper tried, unless one foreign solid stayed favoured. The figures are rev-vdW-DF2's. Its new cases are too few for a pass. Of 6 processes that grew the metal, it grew it in 3, but all of those are just old cases with one more dose. In 6 that grew an oxide or a nitride, it grew no metal, but nothing else either. For 7 precursors, its temperatures of decomposition were a mean 219 K from the published ones (42% of the absolute temperature; +162 K with its sign), or 120 K (23%; +40 K) if their carbon can become graphite, against 85 K for guessing their median. Many of the published ones are only upper bounds, and one is disputed. On the old cases, which are no test of the changes, it grew the metal in 19 of the 24 that did (RPBE in 4, and rev-vdW-DF2 in 2 if every adsorbate crowds every other), and wrongly in 3 of the 11 that didn't. It was off by 78 K (16%; +58 K) in 18 lowest reported temperatures of growth, against 47 K for guessing, and by 267 K (50%; +255 K) in 8 of decomposition, or 126 K (24%; +37 K) with graphite, against 86 K. Temperatures outside 50 to 650 °C count as those ends, and without graphite 9 of the 15 precursors didn't decompose below 650 °C. Most of the processes that grew the metal burn the ligands of Ru, Rh or Ir, and none confirms the model's growth from a chloride, or of a silicide or an aluminide. The model also missed our pass mark on published processes for Co, Cu, Ni, Pt, W and four nitrides, with no silicide or aluminide among them. They were listed beforehand, but the model was then changed after runs on closely related cycles, and a few weren't calculated. In rev-vdW-DF2 it grew the metal in 13 of 15 that did (7 if every adsorbate crowds every other, and 4 in RPBE), though two of those were only a Cu precursor's own decomposition. The count stayed at 13 until more of nitrogen's steps were added, which made it 14, but that came after these results had been seen, so the gain is no test. It grew the metal in just 2 of 12 more that had been set aside as poorer tests. It grew a conducting nitride in 2 of 10 that did, and only from 450 °C. Of 28 that gave an oxide, another nitride or nothing, it wrongly grew the conductor in 11 (4 with that crowding), and nothing in 14. With O₂ or O₃ as the only co-reactant, all 12 processes of Co, Cu, Ni and W really gave oxides, but it gave the metal in 7. It was off by a mean 122 K (23% of the absolute temperature; +89 K with its sign) in 11 lowest reported temperatures of growth, most of all on the nitrides, against 79 K for guessing their median. In 11 temperatures of decomposition, many only bounds and none on Cu or Ni, it was off by 264 K (51%; +264 K), or 135 K (26%; +84 K) with graphite, against 66 K. Those figures count as 650 °C the 2 that didn't grow below that, and the 7 that didn't decompose (1 with graphite)."], "members": [{"member": "Ir(C2H4)2(acac)", "note": "None up to 923 K in RPBE. With shared crowding, none. The cycles already deposit from 423 K in rev-vdW-DF2 (solid C), 423 K in r²SCAN+rVV10 (solid C) and 423 K in optB88-vdW (solid C), and only the favouring of that solid keeps this from counting. How much of it would form wasn't calculated. At 325 °C rev-vdW-DF2 favours solid C after Ir(C2H4)2(acac), by 1.07 eV an atom. The model keeps such atoms on top, for another dose to remove, so a real film may be less pure, or that solid. The precursor's carbon has no sink in the model's main runs, so any that stays shuts the face, and limits the growth by assumption. A lack of deposition by the precursor alone, or a window's upper end, is therefore no sign that it's stable. Only bare C atoms and chains become graphite, so any other fragments can jam the face, and delay that by over 100 K."}, {"member": "Ir(C2H4)2Cp", "note": "None up to 923 K in RPBE. With shared crowding, 673 K. At 400 °C rev-vdW-DF2 favours solid C after Ir(C2H4)2Cp, by 0.79 eV an atom. The model keeps such atoms on top, for another dose to remove, so a real film may be less pure, or that solid. The precursor's carbon has no sink in the model's main runs, so any that stays shuts the face, and limits the growth by assumption. A lack of deposition by the precursor alone, or a window's upper end, is therefore no sign that it's stable. In the other limit, if its carbon can also become graphite with no barrier, which may be too easy, the precursor alone first goes on depositing at 400 °C in rev-vdW-DF2. Only bare C atoms and chains become graphite, so any other fragments can jam the face, and delay that by over 100 K.", "rev-vdW-DF2": 648.0, "r²SCAN+rVV10": 673.0, "optB88-vdW": 648.0}, {"member": "Ir(CH2CHCH2)(CO)3", "note": "None up to 923 K in RPBE. With shared crowding, none. The cycles already deposit from 373 K in rev-vdW-DF2 (solid C), 398 K in r²SCAN+rVV10 (solid C), 348 K in optB88-vdW (solid C) and 448 K in RPBE (solid C), and only the favouring of that solid keeps this from counting. How much of it would form wasn't calculated. At 250 °C rev-vdW-DF2 favours solid C after Ir(CH2CHCH2)(CO)3, by 1.20 eV an atom. The model keeps such atoms on top, for another dose to remove, so a real film may be less pure, or that solid. The precursor's carbon has no sink in the model's main runs, so any that stays shuts the face, and limits the growth by assumption. A lack of deposition by the precursor alone, or a window's upper end, is therefore no sign that it's stable. In the other limit, if its carbon can also become graphite with no barrier, which may be too easy, the precursor alone first goes on depositing at 75 °C in rev-vdW-DF2. Only bare C atoms and chains become graphite, so any other fragments can jam the face, and delay that by over 100 K. Growth counts as self-limited at 225 to 250 °C in rev-vdW-DF2; 275 to 300 °C in r²SCAN+rVV10; 225 to 250 °C in optB88-vdW, though it's unlimited at a lower temperature. Only thresholds tell the two apart, so it may still rise in step with the dose. At 225 °C in optB88-vdW the cycles don't settle, but swing, and their mean is given. Such swings need the model's uniform layer, and may not be real."}, {"member": "Ir(CH2CHCH2)3", "note": "None up to 923 K in RPBE. With shared crowding, none. How much of it would form wasn't calculated. At 325 °C rev-vdW-DF2 favours solid C after Ir(CH2CHCH2)3, by 1.13 eV an atom. The model keeps such atoms on top, for another dose to remove, so a real film may be less pure, or that solid. As the precursor lands, a ligand already lets go of much of its hold on the metal, so its binding includes that, and its first barriers aren't those of the whole molecule. Whether a search finds such a form is partly chance, and can make similar precursors' binding differ by over 2 eV. The precursor's carbon has no sink in the model's main runs, so any that stays shuts the face, and limits the growth by assumption. A lack of deposition by the precursor alone, or a window's upper end, is therefore no sign that it's stable. In the other limit, if its carbon can also become graphite with no barrier, which may be too easy, the precursor alone first goes on depositing at 200 °C in rev-vdW-DF2. Only bare C atoms and chains become graphite, so any other fragments can jam the face, and delay that by over 100 K."}, {"member": "Ir(CH2CHCHCH2)Cp", "note": "None up to 923 K in RPBE. With shared crowding, none. The cycles already deposit from 648 K in optB88-vdW (solid C), and only the favouring of that solid keeps this from counting. How much of it would form wasn't calculated. At 400 °C, in most or all of the last cycles, rev-vdW-DF2 favours solid C after Ir(CH2CHCHCH2)Cp, by 0.93 eV an atom. The model keeps such atoms on top, for another dose to remove, so a real film may be less pure, or that solid. The precursor's carbon has no sink in the model's main runs, so any that stays shuts the face, and limits the growth by assumption. A lack of deposition by the precursor alone, or a window's upper end, is therefore no sign that it's stable. In the other limit, if its carbon can also become graphite with no barrier, which may be too easy, the precursor alone first goes on depositing at 475 °C in rev-vdW-DF2. Only bare C atoms and chains become graphite, so any other fragments can jam the face, and delay that by over 100 K.", "rev-vdW-DF2": 673.0, "r²SCAN+rVV10": 673.0, "optB88-vdW": 673.0}, {"member": "Ir(EtCp)(CO)2", "note": "None up to 923 K in optB88-vdW and RPBE. With shared crowding, 373 K. How much of it would form wasn't calculated. At 375 °C rev-vdW-DF2 favours solid C after Ir(EtCp)(CO)2, by 1.01 eV an atom. The model keeps such atoms on top, for another dose to remove, so a real film may be less pure, or that solid. At 600 to 650 °C in r²SCAN+rVV10 the deposit rises in step with the precursor's dose, though the precursor alone deposits almost nothing. That run has only the shared steps, and may crowd the precursor's own O, N or Si differently, so either result may be false. As the precursor lands, a ligand already lets go of much of its hold on the metal, so its binding includes that, and its first barriers aren't those of the whole molecule. Whether a search finds such a form is partly chance, and can make similar precursors' binding differ by over 2 eV. The precursor's carbon has no sink in the model's main runs, so any that stays shuts the face, and limits the growth by assumption. A lack of deposition by the precursor alone, or a window's upper end, is therefore no sign that it's stable. In the other limit, if its carbon can also become graphite with no barrier, which may be too easy, the precursor alone first goes on depositing at 225 °C in rev-vdW-DF2. Only bare C atoms and chains become graphite, so any other fragments can jam the face, and delay that by over 100 K. Growth counts as self-limited at 250 to 325 and 400 to 575 °C in rev-vdW-DF2; 350 to 550 °C in r²SCAN+rVV10, though it's unlimited at a lower temperature. Only thresholds tell the two apart, so it may still rise in step with the dose.", "rev-vdW-DF2": 623.0, "r²SCAN+rVV10": 623.0}, {"member": "Ir(EtCp)(chd)", "note": "None up to 923 K in RPBE. With shared crowding, 698 K. The cycles already deposit from 598 K in rev-vdW-DF2 (solid C) and 573 K in optB88-vdW (solid C), and only the favouring of that solid keeps this from counting. How much of it would form wasn't calculated. At 375 °C rev-vdW-DF2 favours solid C after Ir(EtCp)(chd), by 0.66 eV an atom. The model keeps such atoms on top, for another dose to remove, so a real film may be less pure, or that solid. The precursor's carbon has no sink in the model's main runs, so any that stays shuts the face, and limits the growth by assumption. A lack of deposition by the precursor alone, or a window's upper end, is therefore no sign that it's stable. In the other limit, if its carbon can also become graphite with no barrier, which may be too easy, the precursor alone first goes on depositing at 350 °C in rev-vdW-DF2. Only bare C atoms and chains become graphite, so any other fragments can jam the face, and delay that by over 100 K.", "rev-vdW-DF2": 623.0, "r²SCAN+rVV10": 598.0, "optB88-vdW": 623.0}, {"member": "Ir(EtCp)(cod)", "note": "None up to 923 K in RPBE. With shared crowding, 673 K. The cycles already deposit from 598 K in optB88-vdW (solid C), and only the favouring of that solid keeps this from counting. How much of it would form wasn't calculated. At 400 °C rev-vdW-DF2 favours solid C after Ir(EtCp)(cod), by 0.69 eV an atom. The model keeps such atoms on top, for another dose to remove, so a real film may be less pure, or that solid. The precursor's carbon has no sink in the model's main runs, so any that stays shuts the face, and limits the growth by assumption. A lack of deposition by the precursor alone, or a window's upper end, is therefore no sign that it's stable. In the other limit, if its carbon can also become graphite with no barrier, which may be too easy, the precursor alone first goes on depositing at 350 °C in rev-vdW-DF2. Only bare C atoms and chains become graphite, so any other fragments can jam the face, and delay that by over 100 K. ", "rev-vdW-DF2": 648.0, "r²SCAN+rVV10": 723.0, "optB88-vdW": 723.0}, {"member": "Ir(Me-amd)(CO)2", "note": "With shared crowding, none. The cycles already deposit from 448 K in rev-vdW-DF2 (solid C), 473 K in r²SCAN+rVV10 (solid C), 448 K in optB88-vdW (solid C) and 473 K in RPBE (solid C), and only the favouring of that solid keeps this from counting. How much of it would form wasn't calculated. At 275 °C rev-vdW-DF2 favours solid C after Ir(Me-amd)(CO)2, by 0.92 eV an atom. The model keeps such atoms on top, for another dose to remove, so a real film may be less pure, or that solid. The precursor's carbon has no sink in the model's main runs, so any that stays shuts the face, and limits the growth by assumption. A lack of deposition by the precursor alone, or a window's upper end, is therefore no sign that it's stable. Only bare C atoms and chains become graphite, so any other fragments can jam the face, and delay that by over 100 K. Growth counts as self-limited at 200 and 275 to 300 °C in rev-vdW-DF2; 225 to 325 °C in r²SCAN+rVV10; 200 °C in optB88-vdW; 275 to 525 °C in RPBE, though it's unlimited at a lower temperature. Only thresholds tell the two apart, so it may still rise in step with the dose.", "RPBE": 648.0}, {"member": "Ir(MeCp)(chd)", "note": "None up to 923 K in RPBE. With shared crowding, 723 K. The cycles already deposit from 598 K in rev-vdW-DF2 (solid C) and 598 K in optB88-vdW (solid C), and only the favouring of that solid keeps this from counting. How much of it would form wasn't calculated. At 400 °C rev-vdW-DF2 favours solid C after Ir(MeCp)(chd), by 0.67 eV an atom. The model keeps such atoms on top, for another dose to remove, so a real film may be less pure, or that solid. The precursor's carbon has no sink in the model's main runs, so any that stays shuts the face, and limits the growth by assumption. A lack of deposition by the precursor alone, or a window's upper end, is therefore no sign that it's stable. In the other limit, if its carbon can also become graphite with no barrier, which may be too easy, the precursor alone first goes on depositing at 425 °C in rev-vdW-DF2. Only bare C atoms and chains become graphite, so any other fragments can jam the face, and delay that by over 100 K.", "rev-vdW-DF2": 648.0, "r²SCAN+rVV10": 598.0, "optB88-vdW": 673.0}, {"member": "Ir(MeCp)(cod)", "note": "None up to 923 K in RPBE. With shared crowding, 723 K. The cycles already deposit from 723 K in rev-vdW-DF2 (solid C), and only the favouring of that solid keeps this from counting. How much of it would form wasn't calculated. The precursor's carbon has no sink in the model's main runs, so any that stays shuts the face, and limits the growth by assumption. A lack of deposition by the precursor alone, or a window's upper end, is therefore no sign that it's stable. In the other limit, if its carbon can also become graphite with no barrier, which may be too easy, the precursor alone first goes on depositing at 400 °C in rev-vdW-DF2. Only bare C atoms and chains become graphite, so any other fragments can jam the face, and delay that by over 100 K. At 375 °C in rev-vdW-DF2; 425 °C in r²SCAN+rVV10 the cycles don't settle, but swing, and their mean is given. Such swings need the model's uniform layer, and may not be real.", "rev-vdW-DF2": 773.0, "r²SCAN+rVV10": 698.0, "optB88-vdW": 723.0}, {"member": "Ir(acac)(CO)2", "note": "With shared crowding, none. The cycles already deposit from 423 K in rev-vdW-DF2 (solid C), 423 K in r²SCAN+rVV10 (solid C) and 398 K in optB88-vdW (solid C), and only the favouring of that solid keeps this from counting. How much of it would form wasn't calculated. At 275 °C rev-vdW-DF2 favours solid C after Ir(acac)(CO)2, by 1.16 eV an atom. The model keeps such atoms on top, for another dose to remove, so a real film may be less pure, or that solid. The precursor's carbon has no sink in the model's main runs, so any that stays shuts the face, and limits the growth by assumption. A lack of deposition by the precursor alone, or a window's upper end, is therefore no sign that it's stable. Only bare C atoms and chains become graphite, so any other fragments can jam the face, and delay that by over 100 K.", "RPBE": 723.0}, {"member": "Ir(acac)3", "note": "None up to 923 K in RPBE. The cycles already deposit from 423 K in rev-vdW-DF2 (solid C), 448 K in r²SCAN+rVV10 (solid C) and 423 K in optB88-vdW (solid C), and only the favouring of that solid keeps this from counting. How much of it would form wasn't calculated. At 325 °C rev-vdW-DF2 favours solid C after Ir(acac)3, by 0.85 eV an atom. The model keeps such atoms on top, for another dose to remove, so a real film may be less pure, or that solid. The precursor's carbon has no sink in the model's main runs, so any that stays shuts the face, and limits the growth by assumption. A lack of deposition by the precursor alone, or a window's upper end, is therefore no sign that it's stable. In the other limit, if its carbon can also become graphite with no barrier, which may be too easy, the precursor alone first goes on depositing at 225 °C in rev-vdW-DF2. Only bare C atoms and chains become graphite, so any other fragments can jam the face, and delay that by over 100 K."}, {"member": "Ir(cod)Cp", "note": "None up to 923 K in RPBE. At 450 °C rev-vdW-DF2 favours solid C after Ir(cod)Cp, by 1.07 eV an atom. The model keeps such atoms on top, for another dose to remove, so a real film may be less pure, or that solid. The precursor's carbon has no sink in the model's main runs, so any that stays shuts the face, and limits the growth by assumption. A lack of deposition by the precursor alone, or a window's upper end, is therefore no sign that it's stable. In the other limit, if its carbon can also become graphite with no barrier, which may be too easy, the precursor alone first goes on depositing at 450 °C in rev-vdW-DF2. Only bare C atoms and chains become graphite, so any other fragments can jam the face, and delay that by over 100 K. At 475 °C in optB88-vdW the cycles don't settle, but swing, and their mean is given. Such swings need the model's uniform layer, and may not be real.", "rev-vdW-DF2": 723.0, "r²SCAN+rVV10": 773.0, "optB88-vdW": 748.0}, {"member": "Ir(hfac)(CO)2", "note": "None up to 923 K in RPBE. With shared crowding, 623 K. The cycles already deposit from 398 K in rev-vdW-DF2 (solid C), 373 K in r²SCAN+rVV10 (solid C) and 373 K in optB88-vdW (solid C), and only the favouring of that solid keeps this from counting. How much of it would form wasn't calculated. At 350 °C rev-vdW-DF2 favours solid C after Ir(hfac)(CO)2, by 1.15 eV an atom. The model keeps such atoms on top, for another dose to remove, so a real film may be less pure, or that solid. The precursor's carbon has no sink in the model's main runs, so any that stays shuts the face, and limits the growth by assumption. A lack of deposition by the precursor alone, or a window's upper end, is therefore no sign that it's stable. In the other limit, if its carbon can also become graphite with no barrier, which may be too easy, the precursor alone still stops up to 650 °C in rev-vdW-DF2. Other residues, or fragments that don't reach bare C, can still shut the face, so that is no sign of stability either. ", "rev-vdW-DF2": 573.0, "optB88-vdW": 573.0}, {"member": "IrCl(CO)3", "note": "The precursor's carbon has no sink in the model's main runs, so any that stays shuts the face, and limits the growth by assumption. A lack of deposition by the precursor alone, or a window's upper end, is therefore no sign that it's stable. In the other limit, if its carbon can also become graphite with no barrier, which may be too easy, the precursor alone first goes on depositing at 200 °C in rev-vdW-DF2. Only bare C atoms and chains become graphite, so any other fragments can jam the face, and delay that by over 100 K. IrCl3 (which is assumed to be as volatile as IrI3) leaves as fast as its vapour pressure in the model allows at 525 to 600 °C in rev-vdW-DF2; 575 to 650 °C in r²SCAN+rVV10; 550 to 650 °C in optB88-vdW. That rate is an upper bound, and the pressure can be several powers of ten off, so any etching, onset or end of growth there is unsure. Growth counts as self-limited at 275 to 300 °C in r²SCAN+rVV10; 250 °C in optB88-vdW, though it's unlimited at a lower temperature. Only thresholds tell the two apart, so it may still rise in step with the dose. At 200 to 225 °C in rev-vdW-DF2; 250 to 275 °C in r²SCAN+rVV10; 200 to 225 °C in optB88-vdW the face grows under a layer of IrCl3*, whose volatility is assumed and whose size is rough, so that growth may be false.", "rev-vdW-DF2": 473.0, "optB88-vdW": 473.0, "RPBE": 473.0}, {"member": "IrCl3", "note": "How much of it would form wasn't calculated. In rev-vdW-DF2, if it is as volatile as IrI3, IrCl3's dose is over 10,000 times its vapour pressure at 50 to 600 °C, so it would probably just condense there. The model doesn't let it, so any growth there may be false. Whether the film grows up to 400 °C in rev-vdW-DF2 is reversed if a metal atom can join or leave the film with one halogen, as at a kink.", "rev-vdW-DF2": 698.0, "r²SCAN+rVV10": 798.0, "optB88-vdW": 673.0, "RPBE": 473.0}, {"member": "IrCp(CO)2", "note": "With shared crowding, 773 K. The cycles already deposit from 723 K in optB88-vdW (solid C) and 723 K in RPBE (solid C), and only the favouring of that solid keeps this from counting. How much of it would form wasn't calculated. At 450 °C rev-vdW-DF2 favours solid C after IrCp(CO)2, by 1.30 eV an atom. The model keeps such atoms on top, for another dose to remove, so a real film may be less pure, or that solid. As the precursor lands, a ligand already lets go of much of its hold on the metal, so its binding includes that, and its first barriers aren't those of the whole molecule. Whether a search finds such a form is partly chance, and can make similar precursors' binding differ by over 2 eV. The precursor's carbon has no sink in the model's main runs, so any that stays shuts the face, and limits the growth by assumption. A lack of deposition by the precursor alone, or a window's upper end, is therefore no sign that it's stable. In the other limit, if its carbon can also become graphite with no barrier, which may be too easy, the precursor alone first goes on depositing at 450 °C in rev-vdW-DF2. Only bare C atoms and chains become graphite, so any other fragments can jam the face, and delay that by over 100 K.", "rev-vdW-DF2": 723.0, "r²SCAN+rVV10": 748.0, "optB88-vdW": 748.0, "RPBE": 898.0}, {"member": "IrF6", "note": "None up to 923 K in rev-vdW-DF2, r²SCAN+rVV10, optB88-vdW and RPBE. Up to 400 °C the film is etched as IrF4 in only some functionals (350 to 400 °C in RPBE), so that may be their error."}, {"member": "IrH(CO)4", "note": "Perhaps lower in rev-vdW-DF2 and optB88-vdW. With shared crowding, 348 K. The precursor's carbon has no sink in the model's main runs, so any that stays shuts the face, and limits the growth by assumption. A lack of deposition by the precursor alone, or a window's upper end, is therefore no sign that it's stable. In the other limit, if its carbon can also become graphite with no barrier, which may be too easy, the precursor alone first goes on depositing at 75 °C in rev-vdW-DF2. Only bare C atoms and chains become graphite, so any other fragments can jam the face, and delay that by over 100 K.", "r²SCAN+rVV10": 348.0, "RPBE": 348.0}, {"member": "IrH(PF3)4", "note": "None up to 923 K in rev-vdW-DF2, optB88-vdW and RPBE. Growth counts as self-limited at 400 °C in r²SCAN+rVV10, though it's unlimited at a lower temperature. Only thresholds tell the two apart, so it may still rise in step with the dose. ", "r²SCAN+rVV10": 373.0}]}, {"quantity": "the lowest temperature at which the precursor by itself goes on depositing its metal, or a carbide, nitride, oxide or phosphide of it, in K", "methods_and_checks": ["Our own mean-field simulations of thermal ALD on one face of the film, every 25 °C from 50 to 650 °C, with rate constants from plane-wave DFT: rev-vdW-DF2's structures and vibrations, and each functional's single points. Doses are 10 Pa of the precursor for 2 s and 100 Pa of each co-reactant for 10 s. optB88-vdW is close kin to rev-vdW-DF2, and RPBE has no dispersion, which can give a molecule a false barrier to landing. The model has only the film's own surface and buries free carbon only where a quantity says so, so it can miss the decomposition that ends a real window. It assumes that by-products never return, so that an uphill cycle can run, that a dose of Si or B limits itself, and that just one layer of a compound film can react in a cycle, and mixes freely. It also assumes that H and a co-reactant's own species don't crowd the precursor's, though in DFT's layers they do. Many windows rest on that, so a note gives rev-vdW-DF2's value with shared crowding where it differs. Each cycle has its own list of steps, whose choice can change a carbon-bearing precursor's growth hundreds of times, and decide whether there is any. A full layer can jam, since a step's products need their whole size in it, which can give a false lack of growth. Growth can be very sensitive to those sizes: making one residue 7% smaller cut one cycle's a hundredfold, and giving fragments that differ only in H their own sizes, in place of one, moved some onsets by over 200 K, in several functionals alike. Growth counts as the film's where it's near its composition, the precursor doesn't go on depositing with its residues, and no one foreign solid stays favoured, with over one atom a nm² of its foreign elements on the face, through all the doses (in unlimited growth, the precursor's) of the last cycle, or of most of the last ones where they swing. One usually is after some dose, so a real film may be impure. Growth doesn't count as self-limited where a longer dose of the precursor, or of a co-reactant with Al or Zn, was found to raise the deposit steeply, to several layers. All four functionals put every checked deposition from a halide, a carbonyl or RuO4 too far uphill, by about half of its enthalpy's mean size, so a lack of growth, or etching, may be false even where they agree. This model missed our pass mark against published processes (70% of each outcome right, and temperatures within 50 K, better than guessing their median and 75% in order). So did an earlier version, whose cases guided its changes. It ran at its own doses, on flat faces, and is fitted to no case, but wasn't built blind to any. Growth counted, self-limited or not, at any temperature that the paper tried, unless one foreign solid stayed favoured. The figures are rev-vdW-DF2's. Its new cases are too few for a pass. Of 6 processes that grew the metal, it grew it in 3, but all of those are just old cases with one more dose. In 6 that grew an oxide or a nitride, it grew no metal, but nothing else either. For 7 precursors, its temperatures of decomposition were a mean 219 K from the published ones (42% of the absolute temperature; +162 K with its sign), or 120 K (23%; +40 K) if their carbon can become graphite, against 85 K for guessing their median. Many of the published ones are only upper bounds, and one is disputed. On the old cases, which are no test of the changes, it grew the metal in 19 of the 24 that did (RPBE in 4, and rev-vdW-DF2 in 2 if every adsorbate crowds every other), and wrongly in 3 of the 11 that didn't. It was off by 78 K (16%; +58 K) in 18 lowest reported temperatures of growth, against 47 K for guessing, and by 267 K (50%; +255 K) in 8 of decomposition, or 126 K (24%; +37 K) with graphite, against 86 K. Temperatures outside 50 to 650 °C count as those ends, and without graphite 9 of the 15 precursors didn't decompose below 650 °C. Most of the processes that grew the metal burn the ligands of Ru, Rh or Ir, and none confirms the model's growth from a chloride, or of a silicide or an aluminide. The model also missed our pass mark on published processes for Co, Cu, Ni, Pt, W and four nitrides, with no silicide or aluminide among them. They were listed beforehand, but the model was then changed after runs on closely related cycles, and a few weren't calculated. In rev-vdW-DF2 it grew the metal in 13 of 15 that did (7 if every adsorbate crowds every other, and 4 in RPBE), though two of those were only a Cu precursor's own decomposition. The count stayed at 13 until more of nitrogen's steps were added, which made it 14, but that came after these results had been seen, so the gain is no test. It grew the metal in just 2 of 12 more that had been set aside as poorer tests. It grew a conducting nitride in 2 of 10 that did, and only from 450 °C. Of 28 that gave an oxide, another nitride or nothing, it wrongly grew the conductor in 11 (4 with that crowding), and nothing in 14. With O₂ or O₃ as the only co-reactant, all 12 processes of Co, Cu, Ni and W really gave oxides, but it gave the metal in 7. It was off by a mean 122 K (23% of the absolute temperature; +89 K with its sign) in 11 lowest reported temperatures of growth, most of all on the nitrides, against 79 K for guessing their median. In 11 temperatures of decomposition, many only bounds and none on Cu or Ni, it was off by 264 K (51%; +264 K), or 135 K (26%; +84 K) with graphite, against 66 K. Those figures count as 650 °C the 2 that didn't grow below that, and the 7 that didn't decompose (1 with graphite)."], "members": [{"member": "Ir(C2H4)2(acac)", "note": "No temperature can be given in RPBE. The precursor's carbon has no sink in the model's main runs, so any that stays shuts the face, and limits the growth by assumption. A lack of deposition by the precursor alone, or a window's upper end, is therefore no sign that it's stable. Only bare C atoms and chains become graphite, so any other fragments can jam the face, and delay that by over 100 K.", "rev-vdW-DF2": 623.0, "r²SCAN+rVV10": 648.0, "optB88-vdW": 598.0}, {"member": "Ir(C2H4)2Cp", "note": "No temperature can be given in rev-vdW-DF2, r²SCAN+rVV10, optB88-vdW and RPBE. The precursor's carbon has no sink in the model's main runs, so any that stays shuts the face, and limits the growth by assumption. A lack of deposition by the precursor alone, or a window's upper end, is therefore no sign that it's stable. In the other limit, if its carbon can also become graphite with no barrier, which may be too easy, the precursor alone first goes on depositing at 400 °C in rev-vdW-DF2. Only bare C atoms and chains become graphite, so any other fragments can jam the face, and delay that by over 100 K."}, {"member": "Ir(CH2CHCH2)(CO)3", "note": "With shared crowding, 373 K. The precursor's carbon has no sink in the model's main runs, so any that stays shuts the face, and limits the growth by assumption. A lack of deposition by the precursor alone, or a window's upper end, is therefore no sign that it's stable. In the other limit, if its carbon can also become graphite with no barrier, which may be too easy, the precursor alone first goes on depositing at 75 °C in rev-vdW-DF2. Only bare C atoms and chains become graphite, so any other fragments can jam the face, and delay that by over 100 K.", "rev-vdW-DF2": 348.0, "r²SCAN+rVV10": 373.0, "optB88-vdW": 348.0, "RPBE": 473.0}, {"member": "Ir(CH2CHCH2)3", "note": "No temperature can be given in RPBE. With shared crowding, 623 K. As the precursor lands, a ligand already lets go of much of its hold on the metal, so its binding includes that, and its first barriers aren't those of the whole molecule. Whether a search finds such a form is partly chance, and can make similar precursors' binding differ by over 2 eV. The precursor's carbon has no sink in the model's main runs, so any that stays shuts the face, and limits the growth by assumption. A lack of deposition by the precursor alone, or a window's upper end, is therefore no sign that it's stable. In the other limit, if its carbon can also become graphite with no barrier, which may be too easy, the precursor alone first goes on depositing at 200 °C in rev-vdW-DF2. Only bare C atoms and chains become graphite, so any other fragments can jam the face, and delay that by over 100 K.", "rev-vdW-DF2": 673.0, "r²SCAN+rVV10": 573.0, "optB88-vdW": 648.0}, {"member": "Ir(CH2CHCHCH2)Cp", "note": "No temperature can be given in RPBE. With shared crowding, 773 K. The precursor's carbon has no sink in the model's main runs, so any that stays shuts the face, and limits the growth by assumption. A lack of deposition by the precursor alone, or a window's upper end, is therefore no sign that it's stable. In the other limit, if its carbon can also become graphite with no barrier, which may be too easy, the precursor alone first goes on depositing at 475 °C in rev-vdW-DF2. Only bare C atoms and chains become graphite, so any other fragments can jam the face, and delay that by over 100 K.", "rev-vdW-DF2": 848.0, "r²SCAN+rVV10": 873.0, "optB88-vdW": 848.0}, {"member": "Ir(EtCp)(CO)2", "note": "No temperature can be given in r²SCAN+rVV10. With shared crowding, 373 K. At 600 to 650 °C in r²SCAN+rVV10 the deposit rises in step with the precursor's dose, though the precursor alone deposits almost nothing. That run has only the shared steps, and may crowd the precursor's own O, N or Si differently, so either result may be false. As the precursor lands, a ligand already lets go of much of its hold on the metal, so its binding includes that, and its first barriers aren't those of the whole molecule. Whether a search finds such a form is partly chance, and can make similar precursors' binding differ by over 2 eV. The precursor's carbon has no sink in the model's main runs, so any that stays shuts the face, and limits the growth by assumption. A lack of deposition by the precursor alone, or a window's upper end, is therefore no sign that it's stable. In the other limit, if its carbon can also become graphite with no barrier, which may be too easy, the precursor alone first goes on depositing at 225 °C in rev-vdW-DF2. Only bare C atoms and chains become graphite, so any other fragments can jam the face, and delay that by over 100 K.", "optB88-vdW": 473.0, "RPBE": 598.0}, {"member": "Ir(EtCp)(chd)", "note": "No temperature can be given in rev-vdW-DF2, r²SCAN+rVV10, optB88-vdW and RPBE. The precursor's carbon has no sink in the model's main runs, so any that stays shuts the face, and limits the growth by assumption. A lack of deposition by the precursor alone, or a window's upper end, is therefore no sign that it's stable. In the other limit, if its carbon can also become graphite with no barrier, which may be too easy, the precursor alone first goes on depositing at 350 °C in rev-vdW-DF2. Only bare C atoms and chains become graphite, so any other fragments can jam the face, and delay that by over 100 K."}, {"member": "Ir(EtCp)(cod)", "note": "No temperature can be given in rev-vdW-DF2, r²SCAN+rVV10, optB88-vdW and RPBE. The precursor's carbon has no sink in the model's main runs, so any that stays shuts the face, and limits the growth by assumption. A lack of deposition by the precursor alone, or a window's upper end, is therefore no sign that it's stable. In the other limit, if its carbon can also become graphite with no barrier, which may be too easy, the precursor alone first goes on depositing at 350 °C in rev-vdW-DF2. Only bare C atoms and chains become graphite, so any other fragments can jam the face, and delay that by over 100 K."}, {"member": "Ir(Me-amd)(CO)2", "note": "With shared crowding, 398 K. The precursor's carbon has no sink in the model's main runs, so any that stays shuts the face, and limits the growth by assumption. A lack of deposition by the precursor alone, or a window's upper end, is therefore no sign that it's stable. Only bare C atoms and chains become graphite, so any other fragments can jam the face, and delay that by over 100 K.", "optB88-vdW": 448.0, "RPBE": 473.0}, {"member": "Ir(MeCp)(chd)", "note": "No temperature can be given in rev-vdW-DF2, r²SCAN+rVV10, optB88-vdW and RPBE. The precursor's carbon has no sink in the model's main runs, so any that stays shuts the face, and limits the growth by assumption. A lack of deposition by the precursor alone, or a window's upper end, is therefore no sign that it's stable. In the other limit, if its carbon can also become graphite with no barrier, which may be too easy, the precursor alone first goes on depositing at 425 °C in rev-vdW-DF2. Only bare C atoms and chains become graphite, so any other fragments can jam the face, and delay that by over 100 K."}, {"member": "Ir(MeCp)(cod)", "note": "No temperature can be given in rev-vdW-DF2, r²SCAN+rVV10, optB88-vdW and RPBE. The precursor's carbon has no sink in the model's main runs, so any that stays shuts the face, and limits the growth by assumption. A lack of deposition by the precursor alone, or a window's upper end, is therefore no sign that it's stable. In the other limit, if its carbon can also become graphite with no barrier, which may be too easy, the precursor alone first goes on depositing at 400 °C in rev-vdW-DF2. Only bare C atoms and chains become graphite, so any other fragments can jam the face, and delay that by over 100 K."}, {"member": "Ir(acac)(CO)2", "note": "No temperature can be given in RPBE. The precursor's carbon has no sink in the model's main runs, so any that stays shuts the face, and limits the growth by assumption. A lack of deposition by the precursor alone, or a window's upper end, is therefore no sign that it's stable. Only bare C atoms and chains become graphite, so any other fragments can jam the face, and delay that by over 100 K.", "rev-vdW-DF2": 573.0, "r²SCAN+rVV10": 598.0, "optB88-vdW": 573.0}, {"member": "Ir(acac)3", "note": "No temperature can be given in rev-vdW-DF2, r²SCAN+rVV10, optB88-vdW and RPBE. The precursor's carbon has no sink in the model's main runs, so any that stays shuts the face, and limits the growth by assumption. A lack of deposition by the precursor alone, or a window's upper end, is therefore no sign that it's stable. In the other limit, if its carbon can also become graphite with no barrier, which may be too easy, the precursor alone first goes on depositing at 225 °C in rev-vdW-DF2. Only bare C atoms and chains become graphite, so any other fragments can jam the face, and delay that by over 100 K."}, {"member": "Ir(cod)Cp", "note": "No temperature can be given in rev-vdW-DF2, r²SCAN+rVV10, optB88-vdW and RPBE. With shared crowding, 923 K. The precursor's carbon has no sink in the model's main runs, so any that stays shuts the face, and limits the growth by assumption. A lack of deposition by the precursor alone, or a window's upper end, is therefore no sign that it's stable. In the other limit, if its carbon can also become graphite with no barrier, which may be too easy, the precursor alone first goes on depositing at 450 °C in rev-vdW-DF2. Only bare C atoms and chains become graphite, so any other fragments can jam the face, and delay that by over 100 K."}, {"member": "Ir(hfac)(CO)2", "note": "No temperature can be given in rev-vdW-DF2, r²SCAN+rVV10, optB88-vdW and RPBE. The precursor's carbon has no sink in the model's main runs, so any that stays shuts the face, and limits the growth by assumption. A lack of deposition by the precursor alone, or a window's upper end, is therefore no sign that it's stable. In the other limit, if its carbon can also become graphite with no barrier, which may be too easy, the precursor alone still stops up to 650 °C in rev-vdW-DF2. Other residues, or fragments that don't reach bare C, can still shut the face, so that is no sign of stability either."}, {"member": "IrCl(CO)3", "note": "The precursor's carbon has no sink in the model's main runs, so any that stays shuts the face, and limits the growth by assumption. A lack of deposition by the precursor alone, or a window's upper end, is therefore no sign that it's stable. In the other limit, if its carbon can also become graphite with no barrier, which may be too easy, the precursor alone first goes on depositing at 200 °C in rev-vdW-DF2. Only bare C atoms and chains become graphite, so any other fragments can jam the face, and delay that by over 100 K. IrCl3 (which is assumed to be as volatile as IrI3) leaves as fast as its vapour pressure in the model allows at 525 to 600 °C in rev-vdW-DF2; 575 to 650 °C in r²SCAN+rVV10; 550 to 650 °C in optB88-vdW. That rate is an upper bound, and the pressure can be several powers of ten off, so any etching, onset or end of growth there is unsure.", "rev-vdW-DF2": 473.0}, {"member": "IrCl3", "note": "In rev-vdW-DF2, if it is as volatile as IrI3, IrCl3's dose is over 10,000 times its vapour pressure at 50 to 600 °C, so it would probably just condense there. The model doesn't let it, so any growth there may be false."}, {"member": "IrCp(CO)2", "note": "No temperature can be given in rev-vdW-DF2, r²SCAN+rVV10, optB88-vdW and RPBE. As the precursor lands, a ligand already lets go of much of its hold on the metal, so its binding includes that, and its first barriers aren't those of the whole molecule. Whether a search finds such a form is partly chance, and can make similar precursors' binding differ by over 2 eV. The precursor's carbon has no sink in the model's main runs, so any that stays shuts the face, and limits the growth by assumption. A lack of deposition by the precursor alone, or a window's upper end, is therefore no sign that it's stable. In the other limit, if its carbon can also become graphite with no barrier, which may be too easy, the precursor alone first goes on depositing at 450 °C in rev-vdW-DF2. Only bare C atoms and chains become graphite, so any other fragments can jam the face, and delay that by over 100 K."}, {"member": "IrF6", "note": "None up to 923 K in rev-vdW-DF2, r²SCAN+rVV10, optB88-vdW and RPBE."}, {"member": "IrH(CO)4", "note": "With shared crowding, 373 K. The precursor's carbon has no sink in the model's main runs, so any that stays shuts the face, and limits the growth by assumption. A lack of deposition by the precursor alone, or a window's upper end, is therefore no sign that it's stable. In the other limit, if its carbon can also become graphite with no barrier, which may be too easy, the precursor alone first goes on depositing at 75 °C in rev-vdW-DF2. Only bare C atoms and chains become graphite, so any other fragments can jam the face, and delay that by over 100 K.", "rev-vdW-DF2": 348.0, "r²SCAN+rVV10": 373.0, "optB88-vdW": 348.0, "RPBE": 348.0}, {"member": "IrH(PF3)4", "note": "None up to 923 K in rev-vdW-DF2 and RPBE.", "r²SCAN+rVV10": 373.0, "optB88-vdW": 448.0}]}, {"quantity": "the lowest temperature at which one dose of the precursor by itself leaves a C atom a nm² in broken ligands, in K", "methods_and_checks": ["Our own mean-field simulations of thermal ALD on one face of the film, every 25 °C from 50 to 650 °C, with rate constants from plane-wave DFT: rev-vdW-DF2's structures and vibrations, and each functional's single points. Doses are 10 Pa of the precursor for 2 s and 100 Pa of each co-reactant for 10 s. optB88-vdW is close kin to rev-vdW-DF2, and RPBE has no dispersion, which can give a molecule a false barrier to landing. The model has only the film's own surface and buries free carbon only where a quantity says so, so it can miss the decomposition that ends a real window. It assumes that by-products never return, so that an uphill cycle can run, that a dose of Si or B limits itself, and that just one layer of a compound film can react in a cycle, and mixes freely. It also assumes that H and a co-reactant's own species don't crowd the precursor's, though in DFT's layers they do. Many windows rest on that, so a note gives rev-vdW-DF2's value with shared crowding where it differs. Each cycle has its own list of steps, whose choice can change a carbon-bearing precursor's growth hundreds of times, and decide whether there is any. A full layer can jam, since a step's products need their whole size in it, which can give a false lack of growth. Growth can be very sensitive to those sizes: making one residue 7% smaller cut one cycle's a hundredfold, and giving fragments that differ only in H their own sizes, in place of one, moved some onsets by over 200 K, in several functionals alike. Growth counts as the film's where it's near its composition, the precursor doesn't go on depositing with its residues, and no one foreign solid stays favoured, with over one atom a nm² of its foreign elements on the face, through all the doses (in unlimited growth, the precursor's) of the last cycle, or of most of the last ones where they swing. One usually is after some dose, so a real film may be impure. Growth doesn't count as self-limited where a longer dose of the precursor, or of a co-reactant with Al or Zn, was found to raise the deposit steeply, to several layers. All four functionals put every checked deposition from a halide, a carbonyl or RuO4 too far uphill, by about half of its enthalpy's mean size, so a lack of growth, or etching, may be false even where they agree. This model missed our pass mark against published processes (70% of each outcome right, and temperatures within 50 K, better than guessing their median and 75% in order). So did an earlier version, whose cases guided its changes. It ran at its own doses, on flat faces, and is fitted to no case, but wasn't built blind to any. Growth counted, self-limited or not, at any temperature that the paper tried, unless one foreign solid stayed favoured. The figures are rev-vdW-DF2's. Its new cases are too few for a pass. Of 6 processes that grew the metal, it grew it in 3, but all of those are just old cases with one more dose. In 6 that grew an oxide or a nitride, it grew no metal, but nothing else either. For 7 precursors, its temperatures of decomposition were a mean 219 K from the published ones (42% of the absolute temperature; +162 K with its sign), or 120 K (23%; +40 K) if their carbon can become graphite, against 85 K for guessing their median. Many of the published ones are only upper bounds, and one is disputed. On the old cases, which are no test of the changes, it grew the metal in 19 of the 24 that did (RPBE in 4, and rev-vdW-DF2 in 2 if every adsorbate crowds every other), and wrongly in 3 of the 11 that didn't. It was off by 78 K (16%; +58 K) in 18 lowest reported temperatures of growth, against 47 K for guessing, and by 267 K (50%; +255 K) in 8 of decomposition, or 126 K (24%; +37 K) with graphite, against 86 K. Temperatures outside 50 to 650 °C count as those ends, and without graphite 9 of the 15 precursors didn't decompose below 650 °C. Most of the processes that grew the metal burn the ligands of Ru, Rh or Ir, and none confirms the model's growth from a chloride, or of a silicide or an aluminide. The model also missed our pass mark on published processes for Co, Cu, Ni, Pt, W and four nitrides, with no silicide or aluminide among them. They were listed beforehand, but the model was then changed after runs on closely related cycles, and a few weren't calculated. In rev-vdW-DF2 it grew the metal in 13 of 15 that did (7 if every adsorbate crowds every other, and 4 in RPBE), though two of those were only a Cu precursor's own decomposition. The count stayed at 13 until more of nitrogen's steps were added, which made it 14, but that came after these results had been seen, so the gain is no test. It grew the metal in just 2 of 12 more that had been set aside as poorer tests. It grew a conducting nitride in 2 of 10 that did, and only from 450 °C. Of 28 that gave an oxide, another nitride or nothing, it wrongly grew the conductor in 11 (4 with that crowding), and nothing in 14. With O₂ or O₃ as the only co-reactant, all 12 processes of Co, Cu, Ni and W really gave oxides, but it gave the metal in 7. It was off by a mean 122 K (23% of the absolute temperature; +89 K with its sign) in 11 lowest reported temperatures of growth, most of all on the nitrides, against 79 K for guessing their median. In 11 temperatures of decomposition, many only bounds and none on Cu or Ni, it was off by 264 K (51%; +264 K), or 135 K (26%; +84 K) with graphite, against 66 K. Those figures count as 650 °C the 2 that didn't grow below that, and the 7 that didn't decompose (1 with graphite)."], "members": [{"member": "Ir(C2H4)2(acac)", "note": "None up to 923 K in RPBE. Perhaps lower in rev-vdW-DF2, r²SCAN+rVV10 and optB88-vdW. The precursor's carbon has no sink in the model's main runs, so any that stays shuts the face, and limits the growth by assumption. A lack of deposition by the precursor alone, or a window's upper end, is therefore no sign that it's stable. Only bare C atoms and chains become graphite, so any other fragments can jam the face, and delay that by over 100 K."}, {"member": "Ir(C2H4)2Cp", "note": "None up to 923 K in RPBE. Perhaps lower in rev-vdW-DF2, r²SCAN+rVV10 and optB88-vdW. The precursor's carbon has no sink in the model's main runs, so any that stays shuts the face, and limits the growth by assumption. A lack of deposition by the precursor alone, or a window's upper end, is therefore no sign that it's stable. In the other limit, if its carbon can also become graphite with no barrier, which may be too easy, the precursor alone first goes on depositing at 400 °C in rev-vdW-DF2. Only bare C atoms and chains become graphite, so any other fragments can jam the face, and delay that by over 100 K."}, {"member": "Ir(CH2CHCH2)(CO)3", "note": "Perhaps lower in rev-vdW-DF2, r²SCAN+rVV10 and optB88-vdW. With shared crowding, 398 K. The precursor's carbon has no sink in the model's main runs, so any that stays shuts the face, and limits the growth by assumption. A lack of deposition by the precursor alone, or a window's upper end, is therefore no sign that it's stable. In the other limit, if its carbon can also become graphite with no barrier, which may be too easy, the precursor alone first goes on depositing at 75 °C in rev-vdW-DF2. Only bare C atoms and chains become graphite, so any other fragments can jam the face, and delay that by over 100 K."}, {"member": "Ir(CH2CHCH2)3", "note": "None up to 923 K in RPBE. Perhaps lower in rev-vdW-DF2, r²SCAN+rVV10 and optB88-vdW. As the precursor lands, a ligand already lets go of much of its hold on the metal, so its binding includes that, and its first barriers aren't those of the whole molecule. Whether a search finds such a form is partly chance, and can make similar precursors' binding differ by over 2 eV. The precursor's carbon has no sink in the model's main runs, so any that stays shuts the face, and limits the growth by assumption. A lack of deposition by the precursor alone, or a window's upper end, is therefore no sign that it's stable. In the other limit, if its carbon can also become graphite with no barrier, which may be too easy, the precursor alone first goes on depositing at 200 °C in rev-vdW-DF2. Only bare C atoms and chains become graphite, so any other fragments can jam the face, and delay that by over 100 K."}, {"member": "Ir(CH2CHCHCH2)Cp", "note": "None up to 923 K in RPBE. Perhaps lower in rev-vdW-DF2, r²SCAN+rVV10 and optB88-vdW. The precursor's carbon has no sink in the model's main runs, so any that stays shuts the face, and limits the growth by assumption. A lack of deposition by the precursor alone, or a window's upper end, is therefore no sign that it's stable. In the other limit, if its carbon can also become graphite with no barrier, which may be too easy, the precursor alone first goes on depositing at 475 °C in rev-vdW-DF2. Only bare C atoms and chains become graphite, so any other fragments can jam the face, and delay that by over 100 K."}, {"member": "Ir(EtCp)(CO)2", "note": "Perhaps lower in rev-vdW-DF2, r²SCAN+rVV10 and optB88-vdW. At 600 to 650 °C in r²SCAN+rVV10 the deposit rises in step with the precursor's dose, though the precursor alone deposits almost nothing. That run has only the shared steps, and may crowd the precursor's own O, N or Si differently, so either result may be false. As the precursor lands, a ligand already lets go of much of its hold on the metal, so its binding includes that, and its first barriers aren't those of the whole molecule. Whether a search finds such a form is partly chance, and can make similar precursors' binding differ by over 2 eV. The precursor's carbon has no sink in the model's main runs, so any that stays shuts the face, and limits the growth by assumption. A lack of deposition by the precursor alone, or a window's upper end, is therefore no sign that it's stable. In the other limit, if its carbon can also become graphite with no barrier, which may be too easy, the precursor alone first goes on depositing at 225 °C in rev-vdW-DF2. Only bare C atoms and chains become graphite, so any other fragments can jam the face, and delay that by over 100 K."}, {"member": "Ir(EtCp)(chd)", "note": "None up to 923 K in RPBE. Perhaps lower in rev-vdW-DF2, r²SCAN+rVV10 and optB88-vdW. The precursor's carbon has no sink in the model's main runs, so any that stays shuts the face, and limits the growth by assumption. A lack of deposition by the precursor alone, or a window's upper end, is therefore no sign that it's stable. In the other limit, if its carbon can also become graphite with no barrier, which may be too easy, the precursor alone first goes on depositing at 350 °C in rev-vdW-DF2. Only bare C atoms and chains become graphite, so any other fragments can jam the face, and delay that by over 100 K."}, {"member": "Ir(EtCp)(cod)", "note": "None up to 923 K in RPBE. Perhaps lower in rev-vdW-DF2, r²SCAN+rVV10 and optB88-vdW. The precursor's carbon has no sink in the model's main runs, so any that stays shuts the face, and limits the growth by assumption. A lack of deposition by the precursor alone, or a window's upper end, is therefore no sign that it's stable. In the other limit, if its carbon can also become graphite with no barrier, which may be too easy, the precursor alone first goes on depositing at 350 °C in rev-vdW-DF2. Only bare C atoms and chains become graphite, so any other fragments can jam the face, and delay that by over 100 K."}, {"member": "Ir(Me-amd)(CO)2", "note": "Perhaps lower in rev-vdW-DF2, r²SCAN+rVV10 and optB88-vdW. The precursor's carbon has no sink in the model's main runs, so any that stays shuts the face, and limits the growth by assumption. A lack of deposition by the precursor alone, or a window's upper end, is therefore no sign that it's stable. Only bare C atoms and chains become graphite, so any other fragments can jam the face, and delay that by over 100 K.", "RPBE": 448.0}, {"member": "Ir(MeCp)(chd)", "note": "None up to 923 K in RPBE. Perhaps lower in rev-vdW-DF2, r²SCAN+rVV10 and optB88-vdW. The precursor's carbon has no sink in the model's main runs, so any that stays shuts the face, and limits the growth by assumption. A lack of deposition by the precursor alone, or a window's upper end, is therefore no sign that it's stable. In the other limit, if its carbon can also become graphite with no barrier, which may be too easy, the precursor alone first goes on depositing at 425 °C in rev-vdW-DF2. Only bare C atoms and chains become graphite, so any other fragments can jam the face, and delay that by over 100 K."}, {"member": "Ir(MeCp)(cod)", "note": "None up to 923 K in RPBE. Perhaps lower in rev-vdW-DF2, r²SCAN+rVV10 and optB88-vdW. The precursor's carbon has no sink in the model's main runs, so any that stays shuts the face, and limits the growth by assumption. A lack of deposition by the precursor alone, or a window's upper end, is therefore no sign that it's stable. In the other limit, if its carbon can also become graphite with no barrier, which may be too easy, the precursor alone first goes on depositing at 400 °C in rev-vdW-DF2. Only bare C atoms and chains become graphite, so any other fragments can jam the face, and delay that by over 100 K."}, {"member": "Ir(acac)(CO)2", "note": "None up to 923 K in RPBE. Perhaps lower in rev-vdW-DF2, r²SCAN+rVV10 and optB88-vdW. The precursor's carbon has no sink in the model's main runs, so any that stays shuts the face, and limits the growth by assumption. A lack of deposition by the precursor alone, or a window's upper end, is therefore no sign that it's stable. Only bare C atoms and chains become graphite, so any other fragments can jam the face, and delay that by over 100 K."}, {"member": "Ir(acac)3", "note": "None up to 923 K in RPBE. Perhaps lower in rev-vdW-DF2, r²SCAN+rVV10 and optB88-vdW. The precursor's carbon has no sink in the model's main runs, so any that stays shuts the face, and limits the growth by assumption. A lack of deposition by the precursor alone, or a window's upper end, is therefore no sign that it's stable. In the other limit, if its carbon can also become graphite with no barrier, which may be too easy, the precursor alone first goes on depositing at 225 °C in rev-vdW-DF2. Only bare C atoms and chains become graphite, so any other fragments can jam the face, and delay that by over 100 K."}, {"member": "Ir(cod)Cp", "note": "None up to 923 K in RPBE. Perhaps lower in rev-vdW-DF2, r²SCAN+rVV10 and optB88-vdW. The precursor's carbon has no sink in the model's main runs, so any that stays shuts the face, and limits the growth by assumption. A lack of deposition by the precursor alone, or a window's upper end, is therefore no sign that it's stable. In the other limit, if its carbon can also become graphite with no barrier, which may be too easy, the precursor alone first goes on depositing at 450 °C in rev-vdW-DF2. Only bare C atoms and chains become graphite, so any other fragments can jam the face, and delay that by over 100 K."}, {"member": "Ir(hfac)(CO)2", "note": "None up to 923 K in RPBE. Perhaps lower in rev-vdW-DF2, r²SCAN+rVV10 and optB88-vdW. The precursor's carbon has no sink in the model's main runs, so any that stays shuts the face, and limits the growth by assumption. A lack of deposition by the precursor alone, or a window's upper end, is therefore no sign that it's stable. In the other limit, if its carbon can also become graphite with no barrier, which may be too easy, the precursor alone still stops up to 650 °C in rev-vdW-DF2. Other residues, or fragments that don't reach bare C, can still shut the face, so that is no sign of stability either."}, {"member": "IrCl(CO)3", "note": "None up to 923 K in rev-vdW-DF2, r²SCAN+rVV10, optB88-vdW and RPBE. The precursor's carbon has no sink in the model's main runs, so any that stays shuts the face, and limits the growth by assumption. A lack of deposition by the precursor alone, or a window's upper end, is therefore no sign that it's stable. In the other limit, if its carbon can also become graphite with no barrier, which may be too easy, the precursor alone first goes on depositing at 200 °C in rev-vdW-DF2. Only bare C atoms and chains become graphite, so any other fragments can jam the face, and delay that by over 100 K. IrCl3 (which is assumed to be as volatile as IrI3) leaves as fast as its vapour pressure in the model allows at 525 to 600 °C in rev-vdW-DF2; 575 to 650 °C in r²SCAN+rVV10; 550 to 650 °C in optB88-vdW. That rate is an upper bound, and the pressure can be several powers of ten off, so any etching, onset or end of growth there is unsure."}, {"member": "IrCp(CO)2", "note": "Perhaps lower in rev-vdW-DF2, r²SCAN+rVV10 and optB88-vdW. With shared crowding, 373 K. As the precursor lands, a ligand already lets go of much of its hold on the metal, so its binding includes that, and its first barriers aren't those of the whole molecule. Whether a search finds such a form is partly chance, and can make similar precursors' binding differ by over 2 eV. The precursor's carbon has no sink in the model's main runs, so any that stays shuts the face, and limits the growth by assumption. A lack of deposition by the precursor alone, or a window's upper end, is therefore no sign that it's stable. In the other limit, if its carbon can also become graphite with no barrier, which may be too easy, the precursor alone first goes on depositing at 450 °C in rev-vdW-DF2. Only bare C atoms and chains become graphite, so any other fragments can jam the face, and delay that by over 100 K.", "RPBE": 598.0}, {"member": "IrH(CO)4", "note": "None up to 923 K in rev-vdW-DF2, r²SCAN+rVV10, optB88-vdW and RPBE. The precursor's carbon has no sink in the model's main runs, so any that stays shuts the face, and limits the growth by assumption. A lack of deposition by the precursor alone, or a window's upper end, is therefore no sign that it's stable. In the other limit, if its carbon can also become graphite with no barrier, which may be too easy, the precursor alone first goes on depositing at 75 °C in rev-vdW-DF2. Only bare C atoms and chains become graphite, so any other fragments can jam the face, and delay that by over 100 K."}]}, {"quantity": "the lowest temperature at which the precursor by itself goes on depositing if its carbon can also become graphite with no barrier, in K", "methods_and_checks": ["Our own mean-field simulations of thermal ALD on one face of the film, every 25 °C from 50 to 650 °C, with rate constants from plane-wave DFT: rev-vdW-DF2's structures and vibrations, and each functional's single points. Doses are 10 Pa of the precursor for 2 s and 100 Pa of each co-reactant for 10 s. optB88-vdW is close kin to rev-vdW-DF2, and RPBE has no dispersion, which can give a molecule a false barrier to landing. The model has only the film's own surface and buries free carbon only where a quantity says so, so it can miss the decomposition that ends a real window. It assumes that by-products never return, so that an uphill cycle can run, that a dose of Si or B limits itself, and that just one layer of a compound film can react in a cycle, and mixes freely. It also assumes that H and a co-reactant's own species don't crowd the precursor's, though in DFT's layers they do. Many windows rest on that, so a note gives rev-vdW-DF2's value with shared crowding where it differs. Each cycle has its own list of steps, whose choice can change a carbon-bearing precursor's growth hundreds of times, and decide whether there is any. A full layer can jam, since a step's products need their whole size in it, which can give a false lack of growth. Growth can be very sensitive to those sizes: making one residue 7% smaller cut one cycle's a hundredfold, and giving fragments that differ only in H their own sizes, in place of one, moved some onsets by over 200 K, in several functionals alike. Growth counts as the film's where it's near its composition, the precursor doesn't go on depositing with its residues, and no one foreign solid stays favoured, with over one atom a nm² of its foreign elements on the face, through all the doses (in unlimited growth, the precursor's) of the last cycle, or of most of the last ones where they swing. One usually is after some dose, so a real film may be impure. Growth doesn't count as self-limited where a longer dose of the precursor, or of a co-reactant with Al or Zn, was found to raise the deposit steeply, to several layers. All four functionals put every checked deposition from a halide, a carbonyl or RuO4 too far uphill, by about half of its enthalpy's mean size, so a lack of growth, or etching, may be false even where they agree. This model missed our pass mark against published processes (70% of each outcome right, and temperatures within 50 K, better than guessing their median and 75% in order). So did an earlier version, whose cases guided its changes. It ran at its own doses, on flat faces, and is fitted to no case, but wasn't built blind to any. Growth counted, self-limited or not, at any temperature that the paper tried, unless one foreign solid stayed favoured. The figures are rev-vdW-DF2's. Its new cases are too few for a pass. Of 6 processes that grew the metal, it grew it in 3, but all of those are just old cases with one more dose. In 6 that grew an oxide or a nitride, it grew no metal, but nothing else either. For 7 precursors, its temperatures of decomposition were a mean 219 K from the published ones (42% of the absolute temperature; +162 K with its sign), or 120 K (23%; +40 K) if their carbon can become graphite, against 85 K for guessing their median. Many of the published ones are only upper bounds, and one is disputed. On the old cases, which are no test of the changes, it grew the metal in 19 of the 24 that did (RPBE in 4, and rev-vdW-DF2 in 2 if every adsorbate crowds every other), and wrongly in 3 of the 11 that didn't. It was off by 78 K (16%; +58 K) in 18 lowest reported temperatures of growth, against 47 K for guessing, and by 267 K (50%; +255 K) in 8 of decomposition, or 126 K (24%; +37 K) with graphite, against 86 K. Temperatures outside 50 to 650 °C count as those ends, and without graphite 9 of the 15 precursors didn't decompose below 650 °C. Most of the processes that grew the metal burn the ligands of Ru, Rh or Ir, and none confirms the model's growth from a chloride, or of a silicide or an aluminide. The model also missed our pass mark on published processes for Co, Cu, Ni, Pt, W and four nitrides, with no silicide or aluminide among them. They were listed beforehand, but the model was then changed after runs on closely related cycles, and a few weren't calculated. In rev-vdW-DF2 it grew the metal in 13 of 15 that did (7 if every adsorbate crowds every other, and 4 in RPBE), though two of those were only a Cu precursor's own decomposition. The count stayed at 13 until more of nitrogen's steps were added, which made it 14, but that came after these results had been seen, so the gain is no test. It grew the metal in just 2 of 12 more that had been set aside as poorer tests. It grew a conducting nitride in 2 of 10 that did, and only from 450 °C. Of 28 that gave an oxide, another nitride or nothing, it wrongly grew the conductor in 11 (4 with that crowding), and nothing in 14. With O₂ or O₃ as the only co-reactant, all 12 processes of Co, Cu, Ni and W really gave oxides, but it gave the metal in 7. It was off by a mean 122 K (23% of the absolute temperature; +89 K with its sign) in 11 lowest reported temperatures of growth, most of all on the nitrides, against 79 K for guessing their median. In 11 temperatures of decomposition, many only bounds and none on Cu or Ni, it was off by 264 K (51%; +264 K), or 135 K (26%; +84 K) with graphite, against 66 K. Those figures count as 650 °C the 2 that didn't grow below that, and the 7 that didn't decompose (1 with graphite)."], "members": [{"member": "Ir(C2H4)2(acac)", "note": "No temperature can be given in RPBE. With shared crowding, 448 K. The precursor's carbon has no sink in the model's main runs, so any that stays shuts the face, and limits the growth by assumption. A lack of deposition by the precursor alone, or a window's upper end, is therefore no sign that it's stable. Only bare C atoms and chains become graphite, so any other fragments can jam the face, and delay that by over 100 K.", "rev-vdW-DF2": 423.0, "r²SCAN+rVV10": 473.0, "optB88-vdW": 423.0}, {"member": "Ir(C2H4)2Cp", "note": "No temperature can be given in RPBE. The precursor's carbon has no sink in the model's main runs, so any that stays shuts the face, and limits the growth by assumption. A lack of deposition by the precursor alone, or a window's upper end, is therefore no sign that it's stable. In the other limit, if its carbon can also become graphite with no barrier, which may be too easy, the precursor alone first goes on depositing at 400 °C in rev-vdW-DF2. Only bare C atoms and chains become graphite, so any other fragments can jam the face, and delay that by over 100 K.", "rev-vdW-DF2": 673.0, "r²SCAN+rVV10": 698.0, "optB88-vdW": 673.0}, {"member": "Ir(CH2CHCH2)(CO)3", "note": "With shared crowding, 373 K. The precursor's carbon has no sink in the model's main runs, so any that stays shuts the face, and limits the growth by assumption. A lack of deposition by the precursor alone, or a window's upper end, is therefore no sign that it's stable. In the other limit, if its carbon can also become graphite with no barrier, which may be too easy, the precursor alone first goes on depositing at 75 °C in rev-vdW-DF2. Only bare C atoms and chains become graphite, so any other fragments can jam the face, and delay that by over 100 K.", "rev-vdW-DF2": 348.0, "r²SCAN+rVV10": 373.0, "optB88-vdW": 348.0, "RPBE": 473.0}, {"member": "Ir(CH2CHCH2)3", "note": "No temperature can be given in RPBE. As the precursor lands, a ligand already lets go of much of its hold on the metal, so its binding includes that, and its first barriers aren't those of the whole molecule. Whether a search finds such a form is partly chance, and can make similar precursors' binding differ by over 2 eV. The precursor's carbon has no sink in the model's main runs, so any that stays shuts the face, and limits the growth by assumption. A lack of deposition by the precursor alone, or a window's upper end, is therefore no sign that it's stable. In the other limit, if its carbon can also become graphite with no barrier, which may be too easy, the precursor alone first goes on depositing at 200 °C in rev-vdW-DF2. Only bare C atoms and chains become graphite, so any other fragments can jam the face, and delay that by over 100 K.", "rev-vdW-DF2": 473.0, "optB88-vdW": 473.0}, {"member": "Ir(CH2CHCHCH2)Cp", "note": "No temperature can be given in RPBE. With shared crowding, 723 K. The precursor's carbon has no sink in the model's main runs, so any that stays shuts the face, and limits the growth by assumption. A lack of deposition by the precursor alone, or a window's upper end, is therefore no sign that it's stable. In the other limit, if its carbon can also become graphite with no barrier, which may be too easy, the precursor alone first goes on depositing at 475 °C in rev-vdW-DF2. Only bare C atoms and chains become graphite, so any other fragments can jam the face, and delay that by over 100 K.", "rev-vdW-DF2": 748.0, "r²SCAN+rVV10": 773.0, "optB88-vdW": 748.0}, {"member": "Ir(EtCp)(CO)2", "note": "With shared crowding, 373 K. At 600 to 650 °C in r²SCAN+rVV10 the deposit rises in step with the precursor's dose, though the precursor alone deposits almost nothing. That run has only the shared steps, and may crowd the precursor's own O, N or Si differently, so either result may be false. As the precursor lands, a ligand already lets go of much of its hold on the metal, so its binding includes that, and its first barriers aren't those of the whole molecule. Whether a search finds such a form is partly chance, and can make similar precursors' binding differ by over 2 eV. The precursor's carbon has no sink in the model's main runs, so any that stays shuts the face, and limits the growth by assumption. A lack of deposition by the precursor alone, or a window's upper end, is therefore no sign that it's stable. In the other limit, if its carbon can also become graphite with no barrier, which may be too easy, the precursor alone first goes on depositing at 225 °C in rev-vdW-DF2. Only bare C atoms and chains become graphite, so any other fragments can jam the face, and delay that by over 100 K.", "r²SCAN+rVV10": 573.0, "optB88-vdW": 473.0, "RPBE": 598.0}, {"member": "Ir(EtCp)(chd)", "note": "No temperature can be given in RPBE. The precursor's carbon has no sink in the model's main runs, so any that stays shuts the face, and limits the growth by assumption. A lack of deposition by the precursor alone, or a window's upper end, is therefore no sign that it's stable. In the other limit, if its carbon can also become graphite with no barrier, which may be too easy, the precursor alone first goes on depositing at 350 °C in rev-vdW-DF2. Only bare C atoms and chains become graphite, so any other fragments can jam the face, and delay that by over 100 K.", "rev-vdW-DF2": 623.0, "r²SCAN+rVV10": 673.0, "optB88-vdW": 623.0}, {"member": "Ir(EtCp)(cod)", "note": "No temperature can be given in RPBE. The precursor's carbon has no sink in the model's main runs, so any that stays shuts the face, and limits the growth by assumption. A lack of deposition by the precursor alone, or a window's upper end, is therefore no sign that it's stable. In the other limit, if its carbon can also become graphite with no barrier, which may be too easy, the precursor alone first goes on depositing at 350 °C in rev-vdW-DF2. Only bare C atoms and chains become graphite, so any other fragments can jam the face, and delay that by over 100 K.", "rev-vdW-DF2": 623.0, "r²SCAN+rVV10": 698.0, "optB88-vdW": 623.0}, {"member": "Ir(Me-amd)(CO)2", "note": "With shared crowding, 398 K. The precursor's carbon has no sink in the model's main runs, so any that stays shuts the face, and limits the growth by assumption. A lack of deposition by the precursor alone, or a window's upper end, is therefore no sign that it's stable. Only bare C atoms and chains become graphite, so any other fragments can jam the face, and delay that by over 100 K.", "rev-vdW-DF2": 448.0, "optB88-vdW": 448.0, "RPBE": 473.0}, {"member": "Ir(MeCp)(chd)", "note": "No temperature can be given in RPBE. With shared crowding, 673 K. The precursor's carbon has no sink in the model's main runs, so any that stays shuts the face, and limits the growth by assumption. A lack of deposition by the precursor alone, or a window's upper end, is therefore no sign that it's stable. In the other limit, if its carbon can also become graphite with no barrier, which may be too easy, the precursor alone first goes on depositing at 425 °C in rev-vdW-DF2. Only bare C atoms and chains become graphite, so any other fragments can jam the face, and delay that by over 100 K.", "rev-vdW-DF2": 698.0, "r²SCAN+rVV10": 748.0, "optB88-vdW": 673.0}, {"member": "Ir(MeCp)(cod)", "note": "No temperature can be given in RPBE. With shared crowding, 648 K. The precursor's carbon has no sink in the model's main runs, so any that stays shuts the face, and limits the growth by assumption. A lack of deposition by the precursor alone, or a window's upper end, is therefore no sign that it's stable. In the other limit, if its carbon can also become graphite with no barrier, which may be too easy, the precursor alone first goes on depositing at 400 °C in rev-vdW-DF2. Only bare C atoms and chains become graphite, so any other fragments can jam the face, and delay that by over 100 K.", "rev-vdW-DF2": 673.0, "r²SCAN+rVV10": 673.0, "optB88-vdW": 773.0}, {"member": "Ir(acac)(CO)2", "note": "The precursor's carbon has no sink in the model's main runs, so any that stays shuts the face, and limits the growth by assumption. A lack of deposition by the precursor alone, or a window's upper end, is therefore no sign that it's stable. Only bare C atoms and chains become graphite, so any other fragments can jam the face, and delay that by over 100 K.", "rev-vdW-DF2": 448.0, "r²SCAN+rVV10": 473.0, "optB88-vdW": 448.0}, {"member": "Ir(acac)3", "note": "No temperature can be given in RPBE. The precursor's carbon has no sink in the model's main runs, so any that stays shuts the face, and limits the growth by assumption. A lack of deposition by the precursor alone, or a window's upper end, is therefore no sign that it's stable. In the other limit, if its carbon can also become graphite with no barrier, which may be too easy, the precursor alone first goes on depositing at 225 °C in rev-vdW-DF2. Only bare C atoms and chains become graphite, so any other fragments can jam the face, and delay that by over 100 K."}, {"member": "Ir(cod)Cp", "note": "No temperature can be given in RPBE. With shared crowding, 698 K. The precursor's carbon has no sink in the model's main runs, so any that stays shuts the face, and limits the growth by assumption. A lack of deposition by the precursor alone, or a window's upper end, is therefore no sign that it's stable. In the other limit, if its carbon can also become graphite with no barrier, which may be too easy, the precursor alone first goes on depositing at 450 °C in rev-vdW-DF2. Only bare C atoms and chains become graphite, so any other fragments can jam the face, and delay that by over 100 K.", "rev-vdW-DF2": 723.0, "r²SCAN+rVV10": 773.0, "optB88-vdW": 748.0}, {"member": "Ir(hfac)(CO)2", "note": "No temperature can be given in rev-vdW-DF2, r²SCAN+rVV10, optB88-vdW and RPBE. The precursor's carbon has no sink in the model's main runs, so any that stays shuts the face, and limits the growth by assumption. A lack of deposition by the precursor alone, or a window's upper end, is therefore no sign that it's stable. In the other limit, if its carbon can also become graphite with no barrier, which may be too easy, the precursor alone still stops up to 650 °C in rev-vdW-DF2. Other residues, or fragments that don't reach bare C, can still shut the face, so that is no sign of stability either."}, {"member": "IrCl(CO)3", "note": "The precursor's carbon has no sink in the model's main runs, so any that stays shuts the face, and limits the growth by assumption. A lack of deposition by the precursor alone, or a window's upper end, is therefore no sign that it's stable. In the other limit, if its carbon can also become graphite with no barrier, which may be too easy, the precursor alone first goes on depositing at 200 °C in rev-vdW-DF2. Only bare C atoms and chains become graphite, so any other fragments can jam the face, and delay that by over 100 K. IrCl3 (which is assumed to be as volatile as IrI3) leaves as fast as its vapour pressure in the model allows at 525 to 600 °C in rev-vdW-DF2; 575 to 650 °C in r²SCAN+rVV10; 550 to 650 °C in optB88-vdW. That rate is an upper bound, and the pressure can be several powers of ten off, so any etching, onset or end of growth there is unsure.", "rev-vdW-DF2": 473.0}, {"member": "IrCp(CO)2", "note": "As the precursor lands, a ligand already lets go of much of its hold on the metal, so its binding includes that, and its first barriers aren't those of the whole molecule. Whether a search finds such a form is partly chance, and can make similar precursors' binding differ by over 2 eV. The precursor's carbon has no sink in the model's main runs, so any that stays shuts the face, and limits the growth by assumption. A lack of deposition by the precursor alone, or a window's upper end, is therefore no sign that it's stable. In the other limit, if its carbon can also become graphite with no barrier, which may be too easy, the precursor alone first goes on depositing at 450 °C in rev-vdW-DF2. Only bare C atoms and chains become graphite, so any other fragments can jam the face, and delay that by over 100 K.", "rev-vdW-DF2": 723.0, "r²SCAN+rVV10": 748.0, "optB88-vdW": 723.0, "RPBE": 673.0}, {"member": "IrH(CO)4", "note": "With shared crowding, 373 K. The precursor's carbon has no sink in the model's main runs, so any that stays shuts the face, and limits the growth by assumption. A lack of deposition by the precursor alone, or a window's upper end, is therefore no sign that it's stable. In the other limit, if its carbon can also become graphite with no barrier, which may be too easy, the precursor alone first goes on depositing at 75 °C in rev-vdW-DF2. Only bare C atoms and chains become graphite, so any other fragments can jam the face, and delay that by over 100 K.", "rev-vdW-DF2": 348.0, "r²SCAN+rVV10": 373.0, "optB88-vdW": 348.0, "RPBE": 348.0}]}, {"quantity": "the width of the film's window of self-limited growth up to 400 °C, in K (25 for each temperature in it)", "methods_and_checks": ["Our own mean-field simulations of thermal ALD on one face of the film, every 25 °C from 50 to 650 °C, with rate constants from plane-wave DFT: rev-vdW-DF2's structures and vibrations, and each functional's single points. Doses are 10 Pa of the precursor for 2 s and 100 Pa of each co-reactant for 10 s. optB88-vdW is close kin to rev-vdW-DF2, and RPBE has no dispersion, which can give a molecule a false barrier to landing. The model has only the film's own surface and buries free carbon only where a quantity says so, so it can miss the decomposition that ends a real window. It assumes that by-products never return, so that an uphill cycle can run, that a dose of Si or B limits itself, and that just one layer of a compound film can react in a cycle, and mixes freely. It also assumes that H and a co-reactant's own species don't crowd the precursor's, though in DFT's layers they do. Many windows rest on that, so a note gives rev-vdW-DF2's value with shared crowding where it differs. Each cycle has its own list of steps, whose choice can change a carbon-bearing precursor's growth hundreds of times, and decide whether there is any. A full layer can jam, since a step's products need their whole size in it, which can give a false lack of growth. Growth can be very sensitive to those sizes: making one residue 7% smaller cut one cycle's a hundredfold, and giving fragments that differ only in H their own sizes, in place of one, moved some onsets by over 200 K, in several functionals alike. Growth counts as the film's where it's near its composition, the precursor doesn't go on depositing with its residues, and no one foreign solid stays favoured, with over one atom a nm² of its foreign elements on the face, through all the doses (in unlimited growth, the precursor's) of the last cycle, or of most of the last ones where they swing. One usually is after some dose, so a real film may be impure. Growth doesn't count as self-limited where a longer dose of the precursor, or of a co-reactant with Al or Zn, was found to raise the deposit steeply, to several layers. All four functionals put every checked deposition from a halide, a carbonyl or RuO4 too far uphill, by about half of its enthalpy's mean size, so a lack of growth, or etching, may be false even where they agree. This model missed our pass mark against published processes (70% of each outcome right, and temperatures within 50 K, better than guessing their median and 75% in order). So did an earlier version, whose cases guided its changes. It ran at its own doses, on flat faces, and is fitted to no case, but wasn't built blind to any. Growth counted, self-limited or not, at any temperature that the paper tried, unless one foreign solid stayed favoured. The figures are rev-vdW-DF2's. Its new cases are too few for a pass. Of 6 processes that grew the metal, it grew it in 3, but all of those are just old cases with one more dose. In 6 that grew an oxide or a nitride, it grew no metal, but nothing else either. For 7 precursors, its temperatures of decomposition were a mean 219 K from the published ones (42% of the absolute temperature; +162 K with its sign), or 120 K (23%; +40 K) if their carbon can become graphite, against 85 K for guessing their median. Many of the published ones are only upper bounds, and one is disputed. On the old cases, which are no test of the changes, it grew the metal in 19 of the 24 that did (RPBE in 4, and rev-vdW-DF2 in 2 if every adsorbate crowds every other), and wrongly in 3 of the 11 that didn't. It was off by 78 K (16%; +58 K) in 18 lowest reported temperatures of growth, against 47 K for guessing, and by 267 K (50%; +255 K) in 8 of decomposition, or 126 K (24%; +37 K) with graphite, against 86 K. Temperatures outside 50 to 650 °C count as those ends, and without graphite 9 of the 15 precursors didn't decompose below 650 °C. Most of the processes that grew the metal burn the ligands of Ru, Rh or Ir, and none confirms the model's growth from a chloride, or of a silicide or an aluminide. The model also missed our pass mark on published processes for Co, Cu, Ni, Pt, W and four nitrides, with no silicide or aluminide among them. They were listed beforehand, but the model was then changed after runs on closely related cycles, and a few weren't calculated. In rev-vdW-DF2 it grew the metal in 13 of 15 that did (7 if every adsorbate crowds every other, and 4 in RPBE), though two of those were only a Cu precursor's own decomposition. The count stayed at 13 until more of nitrogen's steps were added, which made it 14, but that came after these results had been seen, so the gain is no test. It grew the metal in just 2 of 12 more that had been set aside as poorer tests. It grew a conducting nitride in 2 of 10 that did, and only from 450 °C. Of 28 that gave an oxide, another nitride or nothing, it wrongly grew the conductor in 11 (4 with that crowding), and nothing in 14. With O₂ or O₃ as the only co-reactant, all 12 processes of Co, Cu, Ni and W really gave oxides, but it gave the metal in 7. It was off by a mean 122 K (23% of the absolute temperature; +89 K with its sign) in 11 lowest reported temperatures of growth, most of all on the nitrides, against 79 K for guessing their median. In 11 temperatures of decomposition, many only bounds and none on Cu or Ni, it was off by 264 K (51%; +264 K), or 135 K (26%; +84 K) with graphite, against 66 K. Those figures count as 650 °C the 2 that didn't grow below that, and the 7 that didn't decompose (1 with graphite)."], "members": [{"member": "Ir(C2H4)2(acac)", "note": "With shared crowding, 0 K. The precursor's own deposition leaves 0 K of rev-vdW-DF2's window if its carbon can also become graphite with no barrier. At 325 °C rev-vdW-DF2 favours solid C after Ir(C2H4)2(acac), by 1.07 eV an atom. The model keeps such atoms on top, for another dose to remove, so a real film may be less pure, or that solid. The precursor's carbon has no sink in the model's main runs, so any that stays shuts the face, and limits the growth by assumption. A lack of deposition by the precursor alone, or a window's upper end, is therefore no sign that it's stable. Only bare C atoms and chains become graphite, so any other fragments can jam the face, and delay that by over 100 K.", "rev-vdW-DF2": 200.0, "r²SCAN+rVV10": 200.0, "RPBE": 0.0}, {"member": "Ir(C2H4)2Cp", "note": "With shared crowding, 25 K. The precursor's own deposition leaves 25 K of rev-vdW-DF2's window if its carbon can also become graphite with no barrier. At 400 °C rev-vdW-DF2 favours solid C after Ir(C2H4)2Cp, by 0.79 eV an atom. The model keeps such atoms on top, for another dose to remove, so a real film may be less pure, or that solid. The precursor's carbon has no sink in the model's main runs, so any that stays shuts the face, and limits the growth by assumption. A lack of deposition by the precursor alone, or a window's upper end, is therefore no sign that it's stable. In the other limit, if its carbon can also become graphite with no barrier, which may be too easy, the precursor alone first goes on depositing at 400 °C in rev-vdW-DF2. Only bare C atoms and chains become graphite, so any other fragments can jam the face, and delay that by over 100 K.", "RPBE": 0.0}, {"member": "Ir(CH2CHCH2)(CO)3", "note": "With shared crowding, 0 K. The precursor's own deposition leaves 0 K of rev-vdW-DF2's window if its carbon can also become graphite with no barrier. At 250 °C rev-vdW-DF2 favours solid C after Ir(CH2CHCH2)(CO)3, by 1.20 eV an atom. The model keeps such atoms on top, for another dose to remove, so a real film may be less pure, or that solid. The precursor's carbon has no sink in the model's main runs, so any that stays shuts the face, and limits the growth by assumption. A lack of deposition by the precursor alone, or a window's upper end, is therefore no sign that it's stable. In the other limit, if its carbon can also become graphite with no barrier, which may be too easy, the precursor alone first goes on depositing at 75 °C in rev-vdW-DF2. Only bare C atoms and chains become graphite, so any other fragments can jam the face, and delay that by over 100 K. Growth counts as self-limited at 225 to 250 °C in rev-vdW-DF2; 275 to 300 °C in r²SCAN+rVV10; 225 to 250 °C in optB88-vdW, though it's unlimited at a lower temperature. Only thresholds tell the two apart, so it may still rise in step with the dose. At 225 °C in optB88-vdW the cycles don't settle, but swing, and their mean is given. Such swings need the model's uniform layer, and may not be real.", "RPBE": 0.0}, {"member": "Ir(CH2CHCH2)3", "note": "With shared crowding, 0 K. The precursor's own deposition leaves 0 K of rev-vdW-DF2's window if its carbon can also become graphite with no barrier. At 325 °C rev-vdW-DF2 favours solid C after Ir(CH2CHCH2)3, by 1.13 eV an atom. The model keeps such atoms on top, for another dose to remove, so a real film may be less pure, or that solid. As the precursor lands, a ligand already lets go of much of its hold on the metal, so its binding includes that, and its first barriers aren't those of the whole molecule. Whether a search finds such a form is partly chance, and can make similar precursors' binding differ by over 2 eV. The precursor's carbon has no sink in the model's main runs, so any that stays shuts the face, and limits the growth by assumption. A lack of deposition by the precursor alone, or a window's upper end, is therefore no sign that it's stable. In the other limit, if its carbon can also become graphite with no barrier, which may be too easy, the precursor alone first goes on depositing at 200 °C in rev-vdW-DF2. Only bare C atoms and chains become graphite, so any other fragments can jam the face, and delay that by over 100 K.", "r²SCAN+rVV10": 75.0, "RPBE": 0.0}, {"member": "Ir(CH2CHCHCH2)Cp", "note": "With shared crowding, 0 K. At 400 °C, in most or all of the last cycles, rev-vdW-DF2 favours solid C after Ir(CH2CHCHCH2)Cp, by 0.93 eV an atom. The model keeps such atoms on top, for another dose to remove, so a real film may be less pure, or that solid. The precursor's carbon has no sink in the model's main runs, so any that stays shuts the face, and limits the growth by assumption. A lack of deposition by the precursor alone, or a window's upper end, is therefore no sign that it's stable. In the other limit, if its carbon can also become graphite with no barrier, which may be too easy, the precursor alone first goes on depositing at 475 °C in rev-vdW-DF2. Only bare C atoms and chains become graphite, so any other fragments can jam the face, and delay that by over 100 K.", "RPBE": 0.0}, {"member": "Ir(EtCp)(CO)2", "note": "With shared crowding, 0 K. The precursor's own deposition leaves 0 K of rev-vdW-DF2's window if its carbon can also become graphite with no barrier. At 375 °C rev-vdW-DF2 favours solid C after Ir(EtCp)(CO)2, by 1.01 eV an atom. The model keeps such atoms on top, for another dose to remove, so a real film may be less pure, or that solid. At 600 to 650 °C in r²SCAN+rVV10 the deposit rises in step with the precursor's dose, though the precursor alone deposits almost nothing. That run has only the shared steps, and may crowd the precursor's own O, N or Si differently, so either result may be false. As the precursor lands, a ligand already lets go of much of its hold on the metal, so its binding includes that, and its first barriers aren't those of the whole molecule. Whether a search finds such a form is partly chance, and can make similar precursors' binding differ by over 2 eV. The precursor's carbon has no sink in the model's main runs, so any that stays shuts the face, and limits the growth by assumption. A lack of deposition by the precursor alone, or a window's upper end, is therefore no sign that it's stable. In the other limit, if its carbon can also become graphite with no barrier, which may be too easy, the precursor alone first goes on depositing at 225 °C in rev-vdW-DF2. Only bare C atoms and chains become graphite, so any other fragments can jam the face, and delay that by over 100 K. Growth counts as self-limited at 250 to 325 and 400 to 575 °C in rev-vdW-DF2; 350 to 550 °C in r²SCAN+rVV10, though it's unlimited at a lower temperature. Only thresholds tell the two apart, so it may still rise in step with the dose.", "r²SCAN+rVV10": 75.0, "optB88-vdW": 0.0, "RPBE": 0.0}, {"member": "Ir(EtCp)(chd)", "note": "With shared crowding, 0 K. The precursor's own deposition leaves 0 K of rev-vdW-DF2's window if its carbon can also become graphite with no barrier. At 375 °C rev-vdW-DF2 favours solid C after Ir(EtCp)(chd), by 0.66 eV an atom. The model keeps such atoms on top, for another dose to remove, so a real film may be less pure, or that solid. The precursor's carbon has no sink in the model's main runs, so any that stays shuts the face, and limits the growth by assumption. A lack of deposition by the precursor alone, or a window's upper end, is therefore no sign that it's stable. In the other limit, if its carbon can also become graphite with no barrier, which may be too easy, the precursor alone first goes on depositing at 350 °C in rev-vdW-DF2. Only bare C atoms and chains become graphite, so any other fragments can jam the face, and delay that by over 100 K.", "rev-vdW-DF2": 75.0, "r²SCAN+rVV10": 100.0, "optB88-vdW": 75.0, "RPBE": 0.0}, {"member": "Ir(EtCp)(cod)", "note": "With shared crowding, 25 K. The precursor's own deposition leaves 0 K of rev-vdW-DF2's window if its carbon can also become graphite with no barrier. At 400 °C rev-vdW-DF2 favours solid C after Ir(EtCp)(cod), by 0.69 eV an atom. The model keeps such atoms on top, for another dose to remove, so a real film may be less pure, or that solid. The precursor's carbon has no sink in the model's main runs, so any that stays shuts the face, and limits the growth by assumption. A lack of deposition by the precursor alone, or a window's upper end, is therefore no sign that it's stable. In the other limit, if its carbon can also become graphite with no barrier, which may be too easy, the precursor alone first goes on depositing at 350 °C in rev-vdW-DF2. Only bare C atoms and chains become graphite, so any other fragments can jam the face, and delay that by over 100 K. ", "r²SCAN+rVV10": 0.0, "optB88-vdW": 0.0, "RPBE": 0.0}, {"member": "Ir(Me-amd)(CO)2", "note": "With shared crowding, 0 K. The precursor's own deposition leaves 0 K of rev-vdW-DF2's window if its carbon can also become graphite with no barrier. At 275 °C rev-vdW-DF2 favours solid C after Ir(Me-amd)(CO)2, by 0.92 eV an atom. The model keeps such atoms on top, for another dose to remove, so a real film may be less pure, or that solid. The precursor's carbon has no sink in the model's main runs, so any that stays shuts the face, and limits the growth by assumption. A lack of deposition by the precursor alone, or a window's upper end, is therefore no sign that it's stable. Only bare C atoms and chains become graphite, so any other fragments can jam the face, and delay that by over 100 K. Growth counts as self-limited at 200 and 275 to 300 °C in rev-vdW-DF2; 225 to 325 °C in r²SCAN+rVV10; 200 °C in optB88-vdW; 275 to 525 °C in RPBE, though it's unlimited at a lower temperature. Only thresholds tell the two apart, so it may still rise in step with the dose.", "r²SCAN+rVV10": 75.0, "optB88-vdW": 0.0}, {"member": "Ir(MeCp)(chd)", "note": "With shared crowding, 0 K. At 400 °C rev-vdW-DF2 favours solid C after Ir(MeCp)(chd), by 0.67 eV an atom. The model keeps such atoms on top, for another dose to remove, so a real film may be less pure, or that solid. The precursor's carbon has no sink in the model's main runs, so any that stays shuts the face, and limits the growth by assumption. A lack of deposition by the precursor alone, or a window's upper end, is therefore no sign that it's stable. In the other limit, if its carbon can also become graphite with no barrier, which may be too easy, the precursor alone first goes on depositing at 425 °C in rev-vdW-DF2. Only bare C atoms and chains become graphite, so any other fragments can jam the face, and delay that by over 100 K.", "r²SCAN+rVV10": 100.0, "RPBE": 0.0}, {"member": "Ir(MeCp)(cod)", "note": "The precursor's carbon has no sink in the model's main runs, so any that stays shuts the face, and limits the growth by assumption. A lack of deposition by the precursor alone, or a window's upper end, is therefore no sign that it's stable. In the other limit, if its carbon can also become graphite with no barrier, which may be too easy, the precursor alone first goes on depositing at 400 °C in rev-vdW-DF2. Only bare C atoms and chains become graphite, so any other fragments can jam the face, and delay that by over 100 K. At 375 °C in rev-vdW-DF2; 425 °C in r²SCAN+rVV10 the cycles don't settle, but swing, and their mean is given. Such swings need the model's uniform layer, and may not be real.", "rev-vdW-DF2": 0.0, "r²SCAN+rVV10": 0.0, "optB88-vdW": 0.0, "RPBE": 0.0}, {"member": "Ir(acac)(CO)2", "note": "With shared crowding, 0 K. The precursor's own deposition leaves 0 K of rev-vdW-DF2's window if its carbon can also become graphite with no barrier. At 275 °C rev-vdW-DF2 favours solid C after Ir(acac)(CO)2, by 1.16 eV an atom. The model keeps such atoms on top, for another dose to remove, so a real film may be less pure, or that solid. The precursor's carbon has no sink in the model's main runs, so any that stays shuts the face, and limits the growth by assumption. A lack of deposition by the precursor alone, or a window's upper end, is therefore no sign that it's stable. Only bare C atoms and chains become graphite, so any other fragments can jam the face, and delay that by over 100 K.", "rev-vdW-DF2": 75.0, "optB88-vdW": 125.0, "RPBE": 0.0}, {"member": "Ir(acac)3", "note": "The precursor's own deposition leaves 25 K of rev-vdW-DF2's window if its carbon can also become graphite with no barrier. At 325 °C rev-vdW-DF2 favours solid C after Ir(acac)3, by 0.85 eV an atom. The model keeps such atoms on top, for another dose to remove, so a real film may be less pure, or that solid. The precursor's carbon has no sink in the model's main runs, so any that stays shuts the face, and limits the growth by assumption. A lack of deposition by the precursor alone, or a window's upper end, is therefore no sign that it's stable. In the other limit, if its carbon can also become graphite with no barrier, which may be too easy, the precursor alone first goes on depositing at 225 °C in rev-vdW-DF2. Only bare C atoms and chains become graphite, so any other fragments can jam the face, and delay that by over 100 K.", "rev-vdW-DF2": 200.0, "r²SCAN+rVV10": 200.0, "optB88-vdW": 200.0, "RPBE": 0.0}, {"member": "Ir(cod)Cp", "note": "The precursor's carbon has no sink in the model's main runs, so any that stays shuts the face, and limits the growth by assumption. A lack of deposition by the precursor alone, or a window's upper end, is therefore no sign that it's stable. In the other limit, if its carbon can also become graphite with no barrier, which may be too easy, the precursor alone first goes on depositing at 450 °C in rev-vdW-DF2. Only bare C atoms and chains become graphite, so any other fragments can jam the face, and delay that by over 100 K. At 475 °C in optB88-vdW the cycles don't settle, but swing, and their mean is given. Such swings need the model's uniform layer, and may not be real.", "rev-vdW-DF2": 0.0, "r²SCAN+rVV10": 0.0, "optB88-vdW": 0.0, "RPBE": 0.0}, {"member": "Ir(hfac)(CO)2", "note": "With shared crowding, 75 K. At 350 °C rev-vdW-DF2 favours solid C after Ir(hfac)(CO)2, by 1.15 eV an atom. The model keeps such atoms on top, for another dose to remove, so a real film may be less pure, or that solid. The precursor's carbon has no sink in the model's main runs, so any that stays shuts the face, and limits the growth by assumption. A lack of deposition by the precursor alone, or a window's upper end, is therefore no sign that it's stable. In the other limit, if its carbon can also become graphite with no barrier, which may be too easy, the precursor alone still stops up to 650 °C in rev-vdW-DF2. Other residues, or fragments that don't reach bare C, can still shut the face, so that is no sign of stability either. ", "rev-vdW-DF2": 125.0, "optB88-vdW": 125.0, "RPBE": 0.0}, {"member": "IrCl(CO)3", "note": "The precursor's carbon has no sink in the model's main runs, so any that stays shuts the face, and limits the growth by assumption. A lack of deposition by the precursor alone, or a window's upper end, is therefore no sign that it's stable. In the other limit, if its carbon can also become graphite with no barrier, which may be too easy, the precursor alone first goes on depositing at 200 °C in rev-vdW-DF2. Only bare C atoms and chains become graphite, so any other fragments can jam the face, and delay that by over 100 K. IrCl3 (which is assumed to be as volatile as IrI3) leaves as fast as its vapour pressure in the model allows at 525 to 600 °C in rev-vdW-DF2; 575 to 650 °C in r²SCAN+rVV10; 550 to 650 °C in optB88-vdW. That rate is an upper bound, and the pressure can be several powers of ten off, so any etching, onset or end of growth there is unsure. Growth counts as self-limited at 275 to 300 °C in r²SCAN+rVV10; 250 °C in optB88-vdW, though it's unlimited at a lower temperature. Only thresholds tell the two apart, so it may still rise in step with the dose. At 200 to 225 °C in rev-vdW-DF2; 250 to 275 °C in r²SCAN+rVV10; 200 to 225 °C in optB88-vdW the face grows under a layer of IrCl3*, whose volatility is assumed and whose size is rough, so that growth may be false.", "rev-vdW-DF2": 0.0, "RPBE": 0.0}, {"member": "IrCl3", "note": "In rev-vdW-DF2, if it is as volatile as IrI3, IrCl3's dose is over 10,000 times its vapour pressure at 50 to 600 °C, so it would probably just condense there. The model doesn't let it, so any growth there may be false. Whether the film grows up to 400 °C in rev-vdW-DF2 is reversed if a metal atom can join or leave the film with one halogen, as at a kink.", "rev-vdW-DF2": 0.0, "r²SCAN+rVV10": 0.0, "optB88-vdW": 0.0, "RPBE": 0.0}, {"member": "IrCp(CO)2", "note": "As the precursor lands, a ligand already lets go of much of its hold on the metal, so its binding includes that, and its first barriers aren't those of the whole molecule. Whether a search finds such a form is partly chance, and can make similar precursors' binding differ by over 2 eV. The precursor's carbon has no sink in the model's main runs, so any that stays shuts the face, and limits the growth by assumption. A lack of deposition by the precursor alone, or a window's upper end, is therefore no sign that it's stable. In the other limit, if its carbon can also become graphite with no barrier, which may be too easy, the precursor alone first goes on depositing at 450 °C in rev-vdW-DF2. Only bare C atoms and chains become graphite, so any other fragments can jam the face, and delay that by over 100 K.", "rev-vdW-DF2": 0.0, "r²SCAN+rVV10": 0.0, "optB88-vdW": 0.0, "RPBE": 0.0}, {"member": "IrF6", "note": "Up to 400 °C the film is etched as IrF4 in only some functionals (350 to 400 °C in RPBE), so that may be their error.", "rev-vdW-DF2": 0.0, "r²SCAN+rVV10": 0.0, "optB88-vdW": 0.0, "RPBE": 0.0}, {"member": "IrH(CO)4", "note": "With shared crowding, 0 K. The precursor's carbon has no sink in the model's main runs, so any that stays shuts the face, and limits the growth by assumption. A lack of deposition by the precursor alone, or a window's upper end, is therefore no sign that it's stable. In the other limit, if its carbon can also become graphite with no barrier, which may be too easy, the precursor alone first goes on depositing at 75 °C in rev-vdW-DF2. Only bare C atoms and chains become graphite, so any other fragments can jam the face, and delay that by over 100 K.", "RPBE": 0.0}, {"member": "IrH(PF3)4", "note": "Growth counts as self-limited at 400 °C in r²SCAN+rVV10, though it's unlimited at a lower temperature. Only thresholds tell the two apart, so it may still rise in step with the dose. ", "rev-vdW-DF2": 0.0, "r²SCAN+rVV10": 0.0, "optB88-vdW": 0.0, "RPBE": 0.0}]}]}